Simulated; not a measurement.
{"material": "Fm-3m ZrO₂(110) on Pnma GeS(001)", "family": "junctions of semiconductors and insulators", "design": {"substrate": "GeS", "film": "ZrO2 Fm-3m", "fit": 1}, "method": "One abrupt interface between two stoichiometric slabs in vacuum, at 0 K, with the film strained to the substrate. Each crystal was relaxed beforehand in r²SCAN+rVV10 in VASP. The learned potential PET-MAD ranked its faces and endings, and with D3 chose the arrangement, and but for a ferromagnet set the film's thinning and inner displacements and each slab's far face, which DFT holds as they are. r²SCAN+rVV10 in our DFT code (PAW, 480 eV, dipole correction) relaxed up to 6 Å on each side of the interface, and the same atoms of each slab alone, for up to three pairs of endings. The values are those of the pair with the highest work of separation less what its two cuts cost in the potential. Band edges are those of the unstrained bulk crystals in HSE06, plus any spin–orbit shift from r²SCAN in VASP, lined up by the atoms' potentials in each slab's middle, and followed to the interface along any field there.", "check_against_measurements": {"summary": "The valence offsets were compared with published measurements on 103 pairs, whatever face was measured, and the conduction offsets on 40, many of them derived from measured gaps. They were 0.91 and 0.93 eV off (root mean square). Half of the valence offsets were within 0.38 eV, but 19 missed by over 1 eV, and the worst by 3.9 eV. Sorted afterwards, those with a face that is said to be made neutral by a partly filled plane, or with a warning of a field, did no better than predicting no change, and those with a gap of over 6 eV were about 1.2 eV off. The work and the dipole are unchecked. About a fifth of the library was added after this comparison: most of its magnets, ordered alloys and semimetals, every crystal of over 24 atoms, and those with Pr, Nd or a noble gas.", "properties": {"valence offset": {"bar": "missed, with a mean error in a change of 0.92 eV, against a bar of 0.35 and 1.76 for predicting no change", "least_change_taken_as_resolved": "0.95 eV"}, "conduction offset": {"bar": "missed, with a mean error in a change of 0.70 eV, against a bar of 0.35 and 1.42 for predicting no change", "least_change_taken_as_resolved": "0.95 eV"}}}, "known_limit": "Our DFT code often warns that a k-mesh, which is shifted off Γ, lacks the crystal's symmetry. For 107 bulk crystals with that warning, the HSE06 gaps were within 0.1 eV of VASP's. Its effect on the slabs is untested.", "warnings": ["Nothing tests whether the two crystals would react, or whether this interface could be grown. Other faces, endings or oxygen contents can give very different values."], "caution": "Some of these results are doubtful; see the notes after them.", "substrate": {"formula": "GeS", "space_group": "Pnma", "lattice_lengths_A": [10.519, 3.602, 4.409], "face": "(001)", "cells_in_the_ending": 1, "outer_planes_before_relaxing": "Ge, S₂ at 1.6 Å, Ge at 2.2 Å", "hse06_gap_eV": 1.69, "spin_orbit_coupling_included": true, "bare_ionisation_energy_eV": 5.11, "bare_electron_affinity_eV": 3.42}, "film": {"formula": "ZrO2", "space_group": "Fm-3m", "lattice_lengths_A": [5.081, 5.081, 5.081], "face": "(110)", "cells_in_the_ending": 1, "outer_planes_before_relaxing": "ZrO₂, ZrO₂ at 1.8 Å", "hse06_gap_eV": 5.0, "spin_orbit_coupling_included": true, "bare_ionisation_energy_eV": 6.96, "bare_electron_affinity_eV": 1.97}, "fit": "2 cells of ZrO₂(110) on 1 of GeS(001), with [1-10] along [010], in 37.9 Å² and 106 atoms; the film is strained by +3.5% and +0.3% in the plane and −0.7% along its normal", "values": {"valence_offset_eV": -2.38, "conduction_offset_eV": 0.93, "work_of_separation_J_per_m2": 1.02, "shortest_distance_across_A": 1.87, "interface_dipole_eV": -0.52, "alignment": "straddling (type I), with the lower conduction edge in GeS and the higher valence edge in GeS"}, "standard_errors": {}, "definitions": {"valence_offset_eV": "The film's valence edge less the substrate's.", "conduction_offset_eV": "The film's conduction edge less the substrate's.", "work_of_separation_J_per_m2": "The energy to part the interface into two relaxed slabs, with the film still strained.", "shortest_distance_across_A": "The shortest distance between an atom of the substrate and one of the film.", "interface_dipole_eV": "How far joining raises the film's levels against the substrate's, from where a common vacuum level puts them."}, "search": ["the learned potential PET-MAD, with D3's dispersion, relaxed 32 placings, and has a work of separation of 1.05 J/m² for this one", "GeS ends, before relaxing and in one cell of its face, in Ge, S₂ at 1.6 Å, Ge at 2.2 Å", "ZrO₂ ends, before relaxing and in one cell of its face, in ZrO₂, ZrO₂ at 1.8 Å"], "other_endings": [], "bonding": "shortest distance across 1.87 Å (O–Ge, the film's atom first); contacts within 1.17 times their covalent radii and 0.7 Å of both atoms' shortest: O–Ge 2.6 per nm² at 1.87 Å, Zr–S 5.3 per nm² at 2.71–2.72 Å", "structure": {"cell_A": [[3.602, 0.0, 0.0], [0.0, 10.519, 0.0], [0.0, 0.0, 56.0]], "symbols": "Ge S S Ge Ge S S Ge Ge S S Ge Ge S S Ge Ge S S Ge Ge S S Ge Ge S S Ge Ge S S Ge Ge S S Ge Ge S S Ge Zr O O Zr O O Zr O O Zr O O Zr O O Zr O O Zr O O Zr O O Zr O O Zr O O Zr O O Zr O O Zr O O Zr O O Zr O O Zr O O Zr O O Zr O O Zr O O Zr O O Zr O O Zr O O", "substrate_atoms": 40, "positions_from_the_learned_potential_A": [[2.71, 0.47, 6.86], [0.91, 1.48, 8.13], [2.7, 8.92, 8.15], [0.9, 3.92, 8.62], [0.9, 9.25, 9.74], [2.7, 3.63, 10.2], [0.9, 6.89, 10.33], [2.71, 1.26, 10.93], [2.7, 6.58, 11.92], [0.91, 1.61, 12.52], [2.7, 8.92, 12.63], [0.9, 3.96, 13.17], [0.9, 9.22, 14.22], [2.7, 3.66, 14.77], [0.9, 6.85, 14.83], [2.7, 1.3, 15.38], [2.7, 6.56, 16.43], [0.9, 1.59, 16.97], [2.7, 8.92, 17.04], [0.9, 3.96, 17.58], [0.9, 9.22, 18.63], [2.7, 3.66, 19.18], [0.9, 6.85, 19.24], [2.7, 1.3, 19.79], [2.7, 6.56, 20.84], [0.9, 1.59, 21.38], [2.7, 8.92, 21.44], [0.9, 3.96, 21.99], [0.9, 9.22, 23.04], [2.7, 3.66, 23.6], [0.91, 6.88, 23.76], [2.7, 1.27, 24.12], [2.71, 6.7, 25.38], [0.9, 1.57, 25.71], [2.71, 9.12, 25.73], [0.91, 3.87, 27.64], [0.91, 10.05, 27.09], [2.71, 2.7, 28.65], [2.7, 7.36, 28.83], [0.91, 5.91, 29.4], [2.71, 2.47, 48.86], [0.91, 1.23, 49.14], [0.91, 8.98, 49.14], [0.91, 10.36, 47.53], [2.71, 9.06, 47.32], [2.71, 1.13, 47.32], [2.71, 2.47, 45.46], [0.91, 1.17, 45.54], [0.91, 9.03, 45.54], [0.91, 10.36, 43.77], [2.71, 9.05, 43.77], [2.71, 1.15, 43.77], [2.71, 2.47, 41.99], [0.91, 1.16, 41.99], [0.91, 9.04, 41.99], [0.91, 10.36, 40.2], [2.71, 9.05, 40.2], [2.71, 1.15, 40.2], [2.71, 2.47, 38.42], [0.91, 1.16, 38.42], [0.91, 9.04, 38.42], [0.91, 10.36, 36.64], [2.71, 9.05, 36.64], [2.71, 1.15, 36.64], [2.71, 2.41, 34.94], [0.91, 0.85, 34.81], [0.91, 8.68, 34.88], [0.91, 0.08, 32.8], [2.71, 9.47, 33.0], [2.71, 1.52, 33.05], [2.71, 2.68, 31.39], [0.91, 1.29, 31.21], [0.91, 9.01, 31.25], [2.71, 7.73, 48.86], [0.91, 6.49, 49.14], [0.91, 3.72, 49.14], [0.91, 5.1, 47.53], [2.71, 3.8, 47.32], [2.71, 6.39, 47.32], [2.71, 7.73, 45.46], [0.91, 6.42, 45.54], [0.91, 3.77, 45.54], [0.91, 5.1, 43.77], [2.71, 3.79, 43.77], [2.71, 6.41, 43.77], [2.71, 7.73, 41.99], [0.91, 6.42, 41.99], [0.91, 3.78, 41.99], [0.91, 5.1, 40.2], [2.71, 3.79, 40.2], [2.71, 6.41, 40.2], [2.71, 7.73, 38.42], [0.91, 6.42, 38.42], [0.91, 3.78, 38.42], [0.91, 5.1, 36.64], [2.71, 3.79, 36.64], [2.71, 6.41, 36.64], [2.72, 7.69, 34.95], [0.9, 6.08, 34.82], [0.91, 3.46, 34.79], [0.92, 5.18, 32.93], [2.71, 4.16, 33.0], [2.7, 6.77, 33.02], [2.71, 8.04, 31.47], [0.9, 6.44, 31.16], [0.91, 3.8, 31.25]], "relaxed_positions_A": [[2.71, 0.47, 6.86], [0.91, 1.48, 8.13], [2.7, 8.92, 8.15], [0.9, 3.92, 8.62], [0.9, 9.25, 9.74], [2.7, 3.63, 10.2], [0.9, 6.89, 10.33], [2.71, 1.26, 10.93], [2.7, 6.58, 11.92], [0.91, 1.61, 12.52], [2.7, 8.92, 12.63], [0.9, 3.96, 13.17], [0.9, 9.22, 14.22], [2.7, 3.66, 14.77], [0.9, 6.85, 14.83], [2.7, 1.3, 15.38], [2.7, 6.56, 16.43], [0.9, 1.59, 16.97], [2.7, 8.92, 17.04], [0.9, 3.96, 17.58], [0.9, 9.22, 18.63], [2.7, 3.66, 19.18], [0.9, 6.85, 19.24], [2.7, 1.3, 19.79], [2.7, 6.56, 20.84], [0.9, 1.59, 21.38], [2.7, 8.92, 21.44], [0.9, 3.96, 21.99], [0.9, 9.22, 23.04], [2.7, 3.67, 23.62], [0.9, 6.85, 23.7], [2.7, 1.28, 24.1], [2.7, 6.65, 25.31], [0.9, 1.56, 25.72], [2.71, 9.09, 25.65], [0.91, 3.77, 27.55], [0.91, 9.99, 27.02], [2.71, 2.64, 28.61], [2.71, 7.35, 28.77], [0.91, 5.88, 29.31], [2.71, 2.47, 48.8], [0.91, 1.23, 49.08], [0.91, 8.98, 49.08], [0.91, 10.36, 47.47], [2.71, 9.06, 47.26], [2.71, 1.14, 47.26], [2.71, 2.47, 45.4], [0.91, 1.17, 45.48], [0.91, 9.03, 45.48], [0.91, 10.36, 43.71], [2.71, 9.05, 43.71], [2.71, 1.15, 43.71], [2.71, 2.47, 41.93], [0.91, 1.16, 41.93], [0.91, 9.04, 41.93], [0.91, 10.36, 40.15], [2.71, 9.05, 40.15], [2.71, 1.15, 40.15], [2.71, 2.47, 38.36], [0.91, 1.16, 38.36], [0.91, 9.04, 38.36], [0.91, 10.36, 36.58], [2.71, 9.05, 36.58], [2.71, 1.15, 36.58], [2.71, 2.4, 34.87], [0.91, 0.83, 34.76], [0.91, 8.66, 34.84], [0.91, 0.05, 32.75], [2.71, 9.42, 32.97], [2.71, 1.47, 32.99], [2.71, 2.65, 31.33], [0.91, 1.28, 31.17], [0.91, 9.0, 31.21], [2.71, 7.73, 48.8], [0.91, 6.49, 49.08], [0.91, 3.72, 49.08], [0.91, 5.1, 47.47], [2.71, 3.8, 47.26], [2.71, 6.4, 47.26], [2.71, 7.73, 45.4], [0.91, 6.43, 45.48], [0.91, 3.77, 45.48], [0.91, 5.1, 43.71], [2.71, 3.79, 43.71], [2.71, 6.41, 43.71], [2.71, 7.73, 41.93], [0.91, 6.42, 41.93], [0.91, 3.78, 41.93], [0.91, 5.1, 40.15], [2.71, 3.79, 40.15], [2.71, 6.41, 40.15], [2.71, 7.73, 38.36], [0.91, 6.42, 38.36], [0.91, 3.78, 38.36], [0.91, 5.1, 36.58], [2.71, 3.79, 36.58], [2.71, 6.41, 36.58], [2.71, 7.68, 34.87], [0.9, 6.06, 34.75], [0.91, 3.44, 34.76], [0.91, 5.17, 32.85], [2.71, 4.12, 32.96], [2.7, 6.73, 32.95], [2.71, 8.01, 31.39], [0.9, 6.43, 31.09], [0.91, 3.79, 31.2]], "largest_force_eV_per_A": 0.074}, "notes_on_the_results": {"warnings": ["The interface has rearranged, moving an atom of S in GeS by 2.0 Å. The work includes that, and another search could end elsewhere."]}, "run_times": ["structure search with the learned potential PET-MAD and D3 (106 atoms): 321 s on 16 vCPUs (AMD EPYC).", "r²SCAN+rVV10 potentials and edges of a bulk crystal in our DFT code, 2 runs (3 to 8 atoms): 3 to 6 s each on 16 vCPUs (AMD EPYC, Intel Xeon).", "HSE06 band edges of a bulk crystal in our DFT code, 2 runs (3 to 8 atoms): 6 to 7 s each on 16 vCPUs (AMD EPYC, Intel Xeon).", "r²SCAN+rVV10 relaxation of a slab in our DFT code, 3 runs (40 to 106 atoms): 58 to 312 s each on 16 vCPUs (AMD EPYC, Intel Xeon).", "r²SCAN+rVV10 single point of a slab in our DFT code, 3 runs (40 to 106 atoms): 13 to 83 s each on 16 vCPUs (AMD EPYC)."]}